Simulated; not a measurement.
{"series": "Selective deposition: Ru(EtCp)₂ [bis(ethylcyclopentadienyl)ruthenium] on a layer of IMe [1,3-dimethylimidazol-2-ylidene] on each surface", "what_changes": "the surface", "about": "These values are gathered from the members' own records, and the series may have further members that aren't given here. A pair of members is compared in the methods that have both. The methods disagree on it if two put it in opposite orders, each by more than any stated margin, and it's otherwise too close to tell if one is within that margin. Signs are counted likewise. A percentage is null where the mean size is within the margin. Agreement between methods doesn't show that they're right.", "quantities": [{"quantity": "the whole precursor's adsorption energy on the full layer, in eV", "methods_and_checks": ["Plane-wave PAW DFT on slabs in the DFT code. Learned potentials proposed the structures, r²SCAN+rVV10 converged them, and any other method is a single point on those. Energies have no zero-point terms. Each member has the fastest of its searched reactions, by transition-state theory at 250 °C and 10 Pa, so the sort can change along the series. A product can fall back until its by-product leaves, or until a further step uses it up, which is assumed to take a second. An H atom that splits off an arriving molecule on a metal is assumed not to return. The layer is one packing in a small periodic cell, on an ideal slab, and a missing molecule repeats in every cell. A real layer has a range of gaps, and boundaries and dirt, and can spread aside to make room. A co-reactant can also change it, as by hydrolysing a silane's remaining ligands. So these numbers don't say whether a real film grows. No barrier in a layer has been checked against a measurement. Forty cases on layers were searched again, from another seed and with twice the effort. In r²SCAN+rVV10, 76 bound states moved by 0.06 eV on average (5% of the binding), and three were lower by 0.2 to 0.9 eV. 126 reactions' tops moved by 0.15 eV (13% of their mean distance from the gas's level): 12 were lower by 0.2 to 1.3 eV, and 14 higher by 0.2 to 1.0. So the fastest rate at 250 °C moved over a hundredfold on 17 of 75 faces. Both searches share their potentials and their rules for sites, and can miss the same path. These are calculated steps on ideal slabs, and no forecast of whether or where a film grows, even where the methods agree. A rule that we built on such steps called 22 of 50 published cases of selective deposition rightly (44%), where always saying “no selectivity” gets 25."], "members": [{"member": "amorphous SiO₂ with 4.1 OH per nm²", "r²SCAN+rVV10": -1.01, "rev-vdW-DF2": -0.89, "optB88-vdW": -1.2, "HSE06-D3(BJ)": -1.03, "ωB97M-V": -1.04}, {"member": "bare Cu(111)", "r²SCAN+rVV10": -0.73, "rev-vdW-DF2": -0.61, "optB88-vdW": -0.86}, {"member": "bare Ru(0001)", "r²SCAN+rVV10": -0.75, "rev-vdW-DF2": -0.59, "optB88-vdW": -0.83}, {"member": "bare TiN(100)", "r²SCAN+rVV10": -0.83, "rev-vdW-DF2": -0.68, "optB88-vdW": -0.98}, {"member": "methylated amorphous SiO₂ (a model of SiOCH), with 2.8 Si–CH₃ and 1.4 OH per nm²", "r²SCAN+rVV10": -0.9, "rev-vdW-DF2": -0.84, "optB88-vdW": -1.15, "HSE06-D3(BJ)": -0.99, "ωB97M-V": -0.98}], "agreement": {"margin": 0.1, "all methods": {"on_each_member's_sign": {"agree": 5, "disagree": 0}, "on_each_pair's_order": {"agree": 5, "disagree": 0, "too_close_to_tell": 5}}, "rev-vdW-DF2 against r²SCAN+rVV10": {"on_each_member's_sign": {"agree": 5, "disagree": 0}, "on_each_pair's_order": {"agree": 5, "disagree": 0, "too_close_to_tell": 5}, "mean_difference": 0.122, "mean_absolute_difference_as_percent_of_the_mean_size": 14.5, "mean_absolute_difference_in_changes_between_members_as_percent_of_their_mean_size": 32.4}, "optB88-vdW against r²SCAN+rVV10": {"on_each_member's_sign": {"agree": 5, "disagree": 0}, "on_each_pair's_order": {"agree": 5, "disagree": 0, "too_close_to_tell": 5}, "mean_difference": -0.16, "mean_absolute_difference_as_percent_of_the_mean_size": 19.0, "mean_absolute_difference_in_changes_between_members_as_percent_of_their_mean_size": 56.3}, "HSE06-D3(BJ) against r²SCAN+rVV10": {"on_each_member's_sign": {"agree": 2, "disagree": 0}, "on_each_pair's_order": {"agree": 0, "disagree": 0, "too_close_to_tell": 1}, "mean_difference": -0.055, "mean_absolute_difference_as_percent_of_the_mean_size": 5.8, "mean_absolute_difference_in_changes_between_members_as_percent_of_their_mean_size": 63.6}, "ωB97M-V against r²SCAN+rVV10": {"on_each_member's_sign": {"agree": 2, "disagree": 0}, "on_each_pair's_order": {"agree": 0, "disagree": 0, "too_close_to_tell": 1}, "mean_difference": -0.055, "mean_absolute_difference_as_percent_of_the_mean_size": 5.8, "mean_absolute_difference_in_changes_between_members_as_percent_of_their_mean_size": 45.5}}}, {"quantity": "the energy of the fastest reaction's top on the full layer, from the reactants, in eV", "methods_and_checks": ["Plane-wave PAW DFT on slabs in the DFT code. Learned potentials proposed the structures, r²SCAN+rVV10 converged them, and any other method is a single point on those. Energies have no zero-point terms. Each member has the fastest of its searched reactions, by transition-state theory at 250 °C and 10 Pa, so the sort can change along the series. A product can fall back until its by-product leaves, or until a further step uses it up, which is assumed to take a second. An H atom that splits off an arriving molecule on a metal is assumed not to return. The layer is one packing in a small periodic cell, on an ideal slab, and a missing molecule repeats in every cell. A real layer has a range of gaps, and boundaries and dirt, and can spread aside to make room. A co-reactant can also change it, as by hydrolysing a silane's remaining ligands. So these numbers don't say whether a real film grows. No barrier in a layer has been checked against a measurement. Forty cases on layers were searched again, from another seed and with twice the effort. In r²SCAN+rVV10, 76 bound states moved by 0.06 eV on average (5% of the binding), and three were lower by 0.2 to 0.9 eV. 126 reactions' tops moved by 0.15 eV (13% of their mean distance from the gas's level): 12 were lower by 0.2 to 1.3 eV, and 14 higher by 0.2 to 1.0. So the fastest rate at 250 °C moved over a hundredfold on 17 of 75 faces. Both searches share their potentials and their rules for sites, and can miss the same path. These are calculated steps on ideal slabs, and no forecast of whether or where a film grows, even where the methods agree. A rule that we built on such steps called 22 of 50 published cases of selective deposition rightly (44%), where always saying “no selectivity” gets 25."], "members": [{"member": "amorphous SiO₂ with 4.1 OH per nm²", "note": "O–H* + Ru(EtCp)₂ → O–Ru(EtCp)* + EtCpH.", "r²SCAN+rVV10": 1.05, "rev-vdW-DF2": 1.08, "optB88-vdW": 0.65, "HSE06-D3(BJ)": 1.16, "ωB97M-V": 1.34}, {"member": "bare Cu(111)", "note": "Ru(EtCp)₂ → C₁₄H₁₇Ru* + H*, by C–H scission. Somewhere on its path inhibitors have moved across the face, with no barrier calculated for that.", "r²SCAN+rVV10": 1.74, "rev-vdW-DF2": 2.04, "optB88-vdW": 1.86}, {"member": "bare Ru(0001)", "note": "Ru(EtCp)₂ → C₁₄H₁₇Ru* + H*, by C–H scission.", "r²SCAN+rVV10": 2.22, "rev-vdW-DF2": 2.46, "optB88-vdW": 2.35}, {"member": "bare TiN(100)", "note": "Ru(EtCp)₂ → C₁₄H₁₇Ru* + H*, by C–H scission, with the H going to an inhibitor's C. ", "r²SCAN+rVV10": 1.26, "rev-vdW-DF2": 1.4, "optB88-vdW": 1.16}, {"member": "methylated amorphous SiO₂ (a model of SiOCH), with 2.8 Si–CH₃ and 1.4 OH per nm²", "note": "O–H* + Ru(EtCp)₂ → O–Ru(EtCp)* + EtCpH.", "r²SCAN+rVV10": 1.39, "rev-vdW-DF2": 1.45, "optB88-vdW": 1.06, "HSE06-D3(BJ)": 1.59, "ωB97M-V": 1.65}], "agreement": {"margin": 0.1, "all methods": {"on_each_member's_sign": {"agree": 5, "disagree": 0}, "on_each_pair's_order": {"agree": 9, "disagree": 0, "too_close_to_tell": 1}}, "rev-vdW-DF2 against r²SCAN+rVV10": {"on_each_member's_sign": {"agree": 5, "disagree": 0}, "on_each_pair's_order": {"agree": 9, "disagree": 0, "too_close_to_tell": 1}, "mean_difference": 0.154, "mean_absolute_difference_as_percent_of_the_mean_size": 10.1, "mean_absolute_difference_in_changes_between_members_as_percent_of_their_mean_size": 25.5}, "optB88-vdW against r²SCAN+rVV10": {"on_each_member's_sign": {"agree": 5, "disagree": 0}, "on_each_pair's_order": {"agree": 9, "disagree": 0, "too_close_to_tell": 1}, "mean_difference": -0.116, "mean_absolute_difference_as_percent_of_the_mean_size": 14.1, "mean_absolute_difference_in_changes_between_members_as_percent_of_their_mean_size": 53.5}, "HSE06-D3(BJ) against r²SCAN+rVV10": {"on_each_member's_sign": {"agree": 2, "disagree": 0}, "on_each_pair's_order": {"agree": 1, "disagree": 0}, "mean_difference": 0.155, "mean_absolute_difference_as_percent_of_the_mean_size": 12.7, "mean_absolute_difference_in_changes_between_members_as_percent_of_their_mean_size": 26.5}, "ωB97M-V against r²SCAN+rVV10": {"on_each_member's_sign": {"agree": 2, "disagree": 0}, "on_each_pair's_order": {"agree": 1, "disagree": 0}, "mean_difference": 0.275, "mean_absolute_difference_as_percent_of_the_mean_size": 22.5, "mean_absolute_difference_in_changes_between_members_as_percent_of_their_mean_size": 8.8}}}, {"quantity": "the whole precursor's adsorption energy on the layer with one molecule missing, in eV", "methods_and_checks": ["Plane-wave PAW DFT on slabs in the DFT code. Learned potentials proposed the structures, r²SCAN+rVV10 converged them, and any other method is a single point on those. Energies have no zero-point terms. Each member has the fastest of its searched reactions, by transition-state theory at 250 °C and 10 Pa, so the sort can change along the series. A product can fall back until its by-product leaves, or until a further step uses it up, which is assumed to take a second. An H atom that splits off an arriving molecule on a metal is assumed not to return. The layer is one packing in a small periodic cell, on an ideal slab, and a missing molecule repeats in every cell. A real layer has a range of gaps, and boundaries and dirt, and can spread aside to make room. A co-reactant can also change it, as by hydrolysing a silane's remaining ligands. So these numbers don't say whether a real film grows. No barrier in a layer has been checked against a measurement. Forty cases on layers were searched again, from another seed and with twice the effort. In r²SCAN+rVV10, 76 bound states moved by 0.06 eV on average (5% of the binding), and three were lower by 0.2 to 0.9 eV. 126 reactions' tops moved by 0.15 eV (13% of their mean distance from the gas's level): 12 were lower by 0.2 to 1.3 eV, and 14 higher by 0.2 to 1.0. So the fastest rate at 250 °C moved over a hundredfold on 17 of 75 faces. Both searches share their potentials and their rules for sites, and can miss the same path. These are calculated steps on ideal slabs, and no forecast of whether or where a film grows, even where the methods agree. A rule that we built on such steps called 22 of 50 published cases of selective deposition rightly (44%), where always saying “no selectivity” gets 25."], "members": [{"member": "bare Cu(111)", "r²SCAN+rVV10": -0.88, "rev-vdW-DF2": -0.73, "optB88-vdW": -1.03}, {"member": "bare Ru(0001)", "r²SCAN+rVV10": -1.02, "rev-vdW-DF2": -0.85, "optB88-vdW": -1.19}, {"member": "bare TiN(100)", "r²SCAN+rVV10": -0.98, "rev-vdW-DF2": -0.8, "optB88-vdW": -1.16}], "agreement": {"margin": 0.1, "all methods": {"on_each_member's_sign": {"agree": 3, "disagree": 0}, "on_each_pair's_order": {"agree": 1, "disagree": 0, "too_close_to_tell": 2}}, "rev-vdW-DF2 against r²SCAN+rVV10": {"on_each_member's_sign": {"agree": 3, "disagree": 0}, "on_each_pair's_order": {"agree": 1, "disagree": 0, "too_close_to_tell": 2}, "mean_difference": 0.167, "mean_absolute_difference_as_percent_of_the_mean_size": 17.4, "mean_absolute_difference_in_changes_between_members_as_percent_of_their_mean_size": null}, "optB88-vdW against r²SCAN+rVV10": {"on_each_member's_sign": {"agree": 3, "disagree": 0}, "on_each_pair's_order": {"agree": 1, "disagree": 0, "too_close_to_tell": 2}, "mean_difference": -0.167, "mean_absolute_difference_as_percent_of_the_mean_size": 17.4, "mean_absolute_difference_in_changes_between_members_as_percent_of_their_mean_size": null}}}, {"quantity": "the energy of the fastest reaction's top on the layer with one molecule missing, from the reactants, in eV", "methods_and_checks": ["Plane-wave PAW DFT on slabs in the DFT code. Learned potentials proposed the structures, r²SCAN+rVV10 converged them, and any other method is a single point on those. Energies have no zero-point terms. Each member has the fastest of its searched reactions, by transition-state theory at 250 °C and 10 Pa, so the sort can change along the series. A product can fall back until its by-product leaves, or until a further step uses it up, which is assumed to take a second. An H atom that splits off an arriving molecule on a metal is assumed not to return. The layer is one packing in a small periodic cell, on an ideal slab, and a missing molecule repeats in every cell. A real layer has a range of gaps, and boundaries and dirt, and can spread aside to make room. A co-reactant can also change it, as by hydrolysing a silane's remaining ligands. So these numbers don't say whether a real film grows. No barrier in a layer has been checked against a measurement. Forty cases on layers were searched again, from another seed and with twice the effort. In r²SCAN+rVV10, 76 bound states moved by 0.06 eV on average (5% of the binding), and three were lower by 0.2 to 0.9 eV. 126 reactions' tops moved by 0.15 eV (13% of their mean distance from the gas's level): 12 were lower by 0.2 to 1.3 eV, and 14 higher by 0.2 to 1.0. So the fastest rate at 250 °C moved over a hundredfold on 17 of 75 faces. Both searches share their potentials and their rules for sites, and can miss the same path. These are calculated steps on ideal slabs, and no forecast of whether or where a film grows, even where the methods agree. A rule that we built on such steps called 22 of 50 published cases of selective deposition rightly (44%), where always saying “no selectivity” gets 25."], "members": [{"member": "bare Cu(111)", "note": "Ru(EtCp)₂ → C₁₄H₁₇Ru* + H*, by C–H scission.", "r²SCAN+rVV10": 0.83, "rev-vdW-DF2": 1.1, "optB88-vdW": 0.9}, {"member": "bare Ru(0001)", "note": "Ru(EtCp)₂ → C₁₄H₁₇Ru* + H*, by C–H scission.", "r²SCAN+rVV10": 0.04, "rev-vdW-DF2": 0.41, "optB88-vdW": 0.19}, {"member": "bare TiN(100)", "note": "Ru(EtCp)₂ → C₁₄H₁₇Ru* + H*, by C–H scission, with the H going to an inhibitor's C. ", "r²SCAN+rVV10": 0.98, "rev-vdW-DF2": 1.11, "optB88-vdW": 0.87}], "agreement": {"margin": 0.1, "all methods": {"on_each_member's_sign": {"agree": 2, "disagree": 0, "too_close_to_tell": 1}, "on_each_pair's_order": {"agree": 2, "disagree": 0, "too_close_to_tell": 1}}, "rev-vdW-DF2 against r²SCAN+rVV10": {"on_each_member's_sign": {"agree": 2, "disagree": 0, "too_close_to_tell": 1}, "on_each_pair's_order": {"agree": 2, "disagree": 0, "too_close_to_tell": 1}, "mean_difference": 0.257, "mean_absolute_difference_as_percent_of_the_mean_size": 41.6, "mean_absolute_difference_in_changes_between_members_as_percent_of_their_mean_size": 25.5}, "optB88-vdW against r²SCAN+rVV10": {"on_each_member's_sign": {"agree": 2, "disagree": 0, "too_close_to_tell": 1}, "on_each_pair's_order": {"agree": 2, "disagree": 0, "too_close_to_tell": 1}, "mean_difference": 0.0367, "mean_absolute_difference_as_percent_of_the_mean_size": 17.8, "mean_absolute_difference_in_changes_between_members_as_percent_of_their_mean_size": 27.7}}}]}